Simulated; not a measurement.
{"series": "Competing phases: a (hkl) superlattice of rutile TiO₂ and GeO₂, with 5 and 1 planes of cations in turn, stress-free", "what_changes": "the layers' plane", "about": "These values are gathered from the members' own records, and the series may have further members that aren't given here. A pair of members is compared in the methods that have both. The methods disagree on it if two put it in opposite orders, each by more than any stated margin, and it's otherwise too close to tell if one is within that margin. Signs are counted likewise. A percentage is null where the mean size is within the margin. Agreement between methods doesn't show that they're right.", "quantities": [{"quantity": "its energy over the compounds into which it could split, in meV per formula unit", "methods_and_checks": ["DFT in VASP at 0 K, in small ordered cells, from structures that the learned potential PET-MAD proposed. Each functional has its own relaxations, but for HSE06, which is on the r²SCAN+rVV10 structures. For such cells it has no check against measurements."], "members": [{"member": "(001)", "r²SCAN+rVV10": 40.9, "PBEsol": 37.2, "LDA": 41.1, "HSE06": 42.2}, {"member": "(100)", "r²SCAN+rVV10": 7.9, "PBEsol": 1.9, "LDA": 2.8, "HSE06": 10.4}], "agreement": {"margin": 1.5, "all methods": {"on_each_member's_sign": {"agree": 2, "disagree": 0}, "on_each_pair's_order": {"agree": 1, "disagree": 0}}, "PBEsol against r²SCAN+rVV10": {"on_each_member's_sign": {"agree": 2, "disagree": 0}, "on_each_pair's_order": {"agree": 1, "disagree": 0}, "mean_difference": -4.85, "mean_absolute_difference_as_percent_of_the_mean_size": 19.9, "mean_absolute_difference_in_changes_between_members_as_percent_of_their_mean_size": 7.0}, "LDA against r²SCAN+rVV10": {"on_each_member's_sign": {"agree": 2, "disagree": 0}, "on_each_pair's_order": {"agree": 1, "disagree": 0}, "mean_difference": -2.45, "mean_absolute_difference_as_percent_of_the_mean_size": 10.9, "mean_absolute_difference_in_changes_between_members_as_percent_of_their_mean_size": 16.1}, "HSE06 against r²SCAN+rVV10": {"on_each_member's_sign": {"agree": 2, "disagree": 0}, "on_each_pair's_order": {"agree": 1, "disagree": 0}, "mean_difference": 1.9, "mean_absolute_difference_as_percent_of_the_mean_size": 7.8, "mean_absolute_difference_in_changes_between_members_as_percent_of_their_mean_size": 3.6}}}]}